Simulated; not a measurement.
{"formula": "Zr2V3Pt", "space_group": "P6_3/mmc", "property": "a calculation that gave no result", "of": {"calculation": "magnetocrystalline anisotropy", "settings": {"functional": "r2SCAN", "self-consistent": false}}, "method": {"name": "magnetocrystalline anisotropy, for the crystal as relaxed in r²SCAN", "program": "dft"}, "caution": "The crystal's structure or ground state is in some doubt; see the notes after the results.", "structure": {"cell": {"a": 5.134, "c": 8.753}, "sites": [["Zr", "4f", "1/3", "2/3", 0.0596], ["V", "6h", 0.8274, 0.6548, 0.25], ["Pt", "2a", 0, 0, 0]], "relaxed_in": "r²SCAN", "starting_structure": "a guess, made by putting other elements into another crystal's structure, and relaxing or resizing it with learned potentials"}, "ground_state": {"method": "r²SCAN", "program": "dft", "energy_above_hull_meV_per_atom": 0, "magnetic_order": "antiferromagnetic"}, "notes_on_the_results": {"notes": ["The anisotropy is not settled, since the spins' response to spin–orbit coupling comes out unstable. An unstable response may be the method's fault, or the calculated collinear order may be no minimum.", "The remaining notes are on the crystal's structure and ground state.", "DFT often gives a metal weak moments that the real one lacks, so this one's may not be real."]}, "run_times": {"this_calculation": ["r²SCAN single point with force-theorem magnetic anisotropy, stopped by an error, 3 runs (24 atoms, 108 k-points, spin-polarised): 2.1 to 5.2 min each on 16 vCPUs (Intel Xeon), summing to 11 min."]}}